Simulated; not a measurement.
{"formula": "Ta5GaSi2", "space_group": "I4/mcm", "property": "orbital make-up of the electronic states", "method": {"name": "r²SCAN, with Löwdin's projections of the states", "program": "our DFT code", "known_error": "In our tests on 61 crystals, our DFT code and VASP agreed within 0.05 eV on a centre and 1 point on a share nine times in ten, but another choice of orbitals often changes a share by 10 to 60% of itself, and typically moves a centre by 0.1 eV, or by 0.3 for an early metal's d and 0.7 for a metal's p."}, "notes": ["Our DFT code projects the states on free atoms' orbitals, made orthogonal by Löwdin's method, and our own script averages over energy, so counts and shares are approximate.", "A shell's centre is the mean energy of the middle 80% of its filled states, over all its element's atoms, and its marks are the means around their 10% and 90% points. Its count includes its share of the bonds, so a formally empty shell has one too.", "Energies are from the Fermi level, and states are counted down to −17 eV. A shell may have gaps between its marks, so its centre is a mean and needn't be a level. Weight in a distant band can pull a mark far out, and the centre too.", "Densities of states are of both spins, and are converged to about 5%, except beside narrow peaks and in dips. Those at the Fermi level are averaged over about 0.1 eV, so beside a steep edge they take in its tail.", "The rest of the states lies in shells that aren't named, such as most elements' outer s, or in no orbital, as between the atoms. Most metals' empty p shells aren't projected on, so their neighbours' counts and shares take in part of that weight.", "These states are calculated without spin–orbit coupling, which would split Ta 5d."], "values": {"filled_shells": {"Ta 5d": {"electrons_per_atom": 4.1, "centre_eV": -2.61, "lower_mark_eV": -6.2, "upper_mark_eV": -0.9}, "Ga 4s": {"electrons_per_atom": 1.1, "centre_eV": -7.58, "lower_mark_eV": -8.7, "upper_mark_eV": -4.3}, "Ga 4p": {"electrons_per_atom": 2.5, "centre_eV": -3.18, "lower_mark_eV": -6.1, "upper_mark_eV": -1.5}, "Si 3p": {"electrons_per_atom": 2.9, "centre_eV": -4.39, "lower_mark_eV": -7.7, "upper_mark_eV": -2.0}}, "states_at_the_fermi_level_per_eV_per_atom": 0.2, "mean_states_per_eV_per_atom_in_ranges_from_the_fermi_level": {"−1.5 to 0 eV": 0.49, "−0.3 to 0 eV": 0.16, "0 to 0.3 eV": 0.28, "0 to 1.5 eV": 0.43}, "shares_at_the_fermi_level_percent": {"Ta 5d": 86, "Si 3p": 6, "Ga 4p": 2, "the rest": 5}, "states_at_the_fermi_level_per_eV_per_atom_of_its_element": {"Ta 5d": 0.28, "Ga 4s": 0.004, "Ga 4p": 0.034, "Si 3p": 0.052}}, "structure": {"cell": {"a": 6.576, "c": 11.896}, "sites": [["Ta", "4c", 0, 0, 0], ["Ta", "16l", 0.1641, 0.6641, 0.1487], ["Ga", "4a", 0, 0, 0.25], ["Si", "8h", 0.3702, 0.8702, 0]], "relaxed_in": "r²SCAN", "starting_structure": "a guess, made by putting other elements into another crystal's structure, and relaxing or resizing it with learned potentials"}, "ground_state": {"method": "r²SCAN", "program": "our DFT code", "energy_above_hull_meV_per_atom": 0, "magnetic_order": "none"}, "notes_on_the_results": {"notes": ["Within 1.5 eV of the Fermi level the density of states, per eV and atom and averaged over about 0.1 eV, is highest (1.07) at the lower end of that range. Within 1.5 eV of the Fermi level it is lowest (0.15) at −0.15 eV.", "The remaining notes are on the crystal's structure and ground state.", "Spin–orbit coupling takes the ground state's density of states at the Fermi level from 0.20 to 0.15 per eV per atom."]}, "run_times": {"this_property": ["Our DFT code, r²SCAN single point with density of states (16 atoms, 6×6×6 k-mesh, 12×12×12 k-mesh for the density of states): 30 s on 16 vCPUs (AMD EPYC)."]}}